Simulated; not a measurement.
{"material": "Pm-3m FeCo(110) on R-3m Cs₂O(0001)", "family": "metals on semiconductors and insulators", "design": {"substrate": "Cs2O", "film": "FeCo", "fit": 1}, "method": "One abrupt interface between two stoichiometric slabs in vacuum, at 0 K, with the film strained to the substrate. Indices are on the axes of each space group's standard setting. Each crystal was relaxed beforehand in r²SCAN+rVV10 in VASP. The learned potential PET-MAD ranked its faces and endings, and with D3 chose the arrangement, and but for magnetic metals and some other magnets set the film's thinning and inner displacements and each slab's far face, which DFT holds as they are. r²SCAN+rVV10 in our DFT code (PAW, 480 eV, dipole correction) relaxed up to 6 Å on each side of the interface, and the same atoms of each slab alone, for up to three pairs of endings. The values are those of the pair with the highest work of separation less the cost of its two cuts, which is the potential's less what the bare slabs gain in DFT. Band edges are those of the unstrained bulk crystals in HSE06, plus any spin–orbit shift from r²SCAN in VASP, lined up by the atoms' potentials in each slab's middle, and followed to the interface along any field there.", "check_against_measurements": {"summary": "The barriers were compared with published measurements on 249 pairs, whatever face was measured and with a pair's two barriers related by its measured gap, and were 0.45 eV off for electrons and 0.53 for holes (root mean square), with the largest misses on wide gaps. Their differences between two substrates under one metal beat predicting none, though for electrons only narrowly without the gaps of over 5 eV, but those between two metals on one substrate didn't: they were 0.44 eV off against 0.38, though 70% of those measured at 0.2 eV or more had the right sign. The works were compared with those of 62 pairs, mostly from liquid drops on ceramics or glass and then raised by 28% (the median by which the solid metals' calculated surface energies exceed their liquids' measured surface tensions), and were 0.76 J/m² too high on average, most of all on nitrides, SiC and diamond, and their differences were worse than predicting none (1.04 against 0.54 J/m²). The dipole is unchecked. Where two metals' barriers were calculated to differ by 0.65 eV or more, the measured difference was typically a third of that, so a ranking of metals is the calculation's, and may not hold in real contacts. The 25 electron barriers that were calculated at 0.6 eV or less, with 1.5 eV or more for holes, were 0.5 eV too low on average. About a fifth of the library was added after this comparison: most of its magnets, ordered alloys and semimetals, every crystal of over 24 atoms, and those with Pr, Nd or a noble gas. Eleven electron barriers with those metals, seven of them Cr's, were then 0.77 eV off, or 0.43 without Cr on BN, which was 2.2 eV too low. Three more were stopped unfinished.", "properties": {"electron barrier": {"bar": "missed, with an error in a change of substrate of 0.63 eV, against a bar of 0.40 and 1.31 for predicting no change", "least_change_taken_as_resolved": "0.65 eV"}, "hole barrier": {"bar": "missed, with an error in a change of substrate of 0.80 eV, against a bar of 0.40 and 1.71 for predicting no change", "least_change_taken_as_resolved": "0.8 eV"}}, "failed": {"a barrier's change between two metals on one substrate": "an error of 0.44 eV, against a bar of 0.40 and 0.38 for predicting no change", "work of separation": "an error in a change of 1.04 J/m², against a bar of 0.45 and 0.54 for predicting no change"}}, "known_limit": "Against measurements of liquid metals on crystals with a gap, this method's works of separation did worse than predicting no change. They are those of ideal, clean faces, and can be many times the measured ones, above all on diamond, SiC and nitrides. Our DFT code often warns that a k-mesh, which is shifted off Γ, lacks the crystal's symmetry. For 107 bulk crystals with that warning, the HSE06 gaps were within 0.1 eV of VASP's. Its effect on the slabs is untested.", "warnings": ["Nothing tests how far the two crystals would react in time, or whether this interface could be grown. Other faces, endings or oxygen contents can give very different values."], "caution": "Some of these results are doubtful; see the notes after them.", "substrate": {"formula": "Cs2O", "space_group": "R-3m", "lattice_lengths_A": [4.155, 4.155, 19.272], "face": "(0001)", "cells_in_the_ending": 1, "outer_planes_before_relaxing": "Cs, O at 1.5 Å", "on_the_relaxed_bare_face": "each element's outermost atom lies at a depth of 0.0 Å for Cs and 1.5 Å for O", "hse06_gap_eV": 2.27, "r2scan_rvv10_gap_without_spin_orbit_coupling_eV": 1.58, "spin_orbit_coupling_included": true, "bare_ionisation_energy_eV": 2.24, "bare_electron_affinity_eV": -0.03}, "film": {"formula": "FeCo", "space_group": "Pm-3m", "lattice_lengths_A": [2.828, 2.828, 2.828], "face": "(110)", "cells_in_the_ending": 1, "outer_planes_before_relaxing": "FeCo, FeCo at 2.0 Å", "on_the_relaxed_bare_face": "each element's outermost atom lies at a depth of 0.0 Å for Fe and 0.1 Å for Co", "note": "The lattice lengths are the unstrained crystal's, and the bare levels the strained film's.", "bare_work_function_eV": 4.92}, "fit": "5 cells of FeCo(110) on 4 of Cs₂O(0001), with [1-10] along [1-210], in 59.8 Å² and 96 atoms; the film is strained by +3.9% and +1.8% in the plane and −3.1% along its normal", "values": {"electron_barrier_eV": 1.66, "hole_barrier_eV": 0.61, "work_of_separation_J_per_m2": 0.62, "shortest_distance_across_A": 3.54, "interface_dipole_eV": 3.29}, "standard_errors": {"electron_barrier_eV": 0.2, "hole_barrier_eV": 0.2, "interface_dipole_eV": 0.2}, "definitions": {"electron_barrier_eV": "The substrate's conduction edge less the Fermi level.", "hole_barrier_eV": "The Fermi level less the substrate's valence edge.", "work_of_separation_J_per_m2": "The energy to part the interface into two relaxed slabs, with the film still strained.", "shortest_distance_across_A": "The shortest distance between an atom of the substrate and one of the film.", "interface_dipole_eV": "How far joining raises the film's levels against the substrate's, from where a common vacuum level puts them.", "standard_errors": "Rough allowances for tied endings, a field in a slab, charge in r²SCAN's bands or a semimetal's gap on the k-mesh. They aren't statistical, and leave out the method's own error."}, "search": ["the learned potential PET-MAD, with D3's dispersion, relaxed 32 placings, and has a work of separation of 0.49 J/m² for this one", "Cs₂O ends, before relaxing and in one cell of its face, in Cs, O at 1.5 Å", "FeCo ends, before relaxing and in one cell of its face, in FeCo, FeCo at 2.0 Å", "the potential has no spin, and was given Cr in place of Fe and Ni in place of Co", "in the search, ferromagnetic FeCo kept its bulk's structure throughout"], "other_endings": [], "bonding": "shortest distance across 3.54 Å (Co–Cs, the film's atom first); contacts within 1.17 times their covalent radii and 0.7 Å of both atoms' shortest: Co–Cs 11.7 per nm² at 3.54–4.20 Å, Fe–Cs 10.0 per nm² at 3.56–4.12 Å", "structure": {"cell_A": [[4.155, 0.0, 0.0], [0.0, 14.392, 0.0], [0.0, 0.0, 43.2]], "symbols": "Cs O Cs Cs O Cs Cs O Cs Cs O Cs Cs O Cs Cs O Cs Cs O Cs Cs O Cs Cs O Cs Cs O Cs Cs O Cs Cs O Cs Fe Co Fe Co Fe Co Fe Co Fe Co Fe Co Fe Co Fe Co Fe Co Fe Co Fe Co Fe Co Fe Co Fe Co Fe Co Fe Co Fe Co Fe Co Fe Co Fe Co Fe Co Fe Co Fe Co Fe Co Fe Co Fe Co Fe Co Fe Co Fe Co Fe Co", "substrate_atoms": 36, "positions_from_the_learned_potential_A": [[2.08, 3.6, 7.23], [4.15, 2.41, 8.78], [2.08, 1.2, 10.24], [4.15, 2.4, 13.56], [2.08, 1.2, 15.07], [0.0, 0.0, 16.59], [2.08, 1.19, 19.75], [4.15, 0.03, 21.16], [0.02, 2.4, 22.78], [0.01, 7.2, 7.23], [2.08, 6.01, 8.78], [0.01, 4.8, 10.24], [2.08, 6.0, 13.56], [4.15, 4.8, 15.07], [2.08, 3.6, 16.59], [0.01, 4.79, 19.74], [2.08, 3.59, 21.1], [2.09, 6.01, 22.73], [2.08, 10.8, 7.23], [4.15, 9.61, 8.78], [2.08, 8.4, 10.24], [4.15, 9.59, 13.56], [2.08, 8.4, 15.07], [0.0, 7.2, 16.59], [2.09, 8.42, 19.75], [0.01, 7.21, 21.09], [0.03, 9.56, 22.81], [0.01, 0.0, 7.23], [2.08, 13.21, 8.78], [0.01, 11.99, 10.24], [2.08, 13.19, 13.56], [4.15, 11.99, 15.07], [2.08, 10.79, 16.59], [0.01, 11.99, 19.81], [2.08, 10.8, 21.2], [2.09, 13.22, 22.81], [2.09, 0.26, 35.97], [0.01, 1.7, 35.97], [0.01, 0.26, 34.04], [2.09, 1.7, 34.04], [2.09, 0.26, 32.1], [0.01, 1.7, 32.1], [0.01, 0.26, 30.16], [2.09, 1.7, 30.16], [2.09, 0.26, 28.23], [0.01, 1.7, 28.23], [0.01, 0.26, 26.29], [2.09, 1.7, 26.29], [2.09, 3.14, 35.97], [0.01, 4.57, 35.97], [0.01, 3.14, 34.04], [2.09, 4.57, 34.04], [2.09, 3.14, 32.1], [0.01, 4.57, 32.1], [0.01, 3.14, 30.16], [2.09, 4.57, 30.16], [2.09, 3.14, 28.23], [0.01, 4.57, 28.23], [0.01, 3.14, 26.29], [2.09, 4.57, 26.29], [2.09, 6.01, 35.97], [0.01, 7.45, 35.97], [0.01, 6.01, 34.04], [2.09, 7.45, 34.04], [2.09, 6.01, 32.1], [0.01, 7.45, 32.1], [0.01, 6.01, 30.16], [2.09, 7.45, 30.16], [2.09, 6.01, 28.23], [0.01, 7.45, 28.23], [0.01, 6.01, 26.29], [2.09, 7.45, 26.29], [2.09, 8.89, 35.97], [0.01, 10.33, 35.97], [0.01, 8.89, 34.04], [2.09, 10.33, 34.04], [2.09, 8.89, 32.1], [0.01, 10.33, 32.1], [0.01, 8.89, 30.16], [2.09, 10.33, 30.16], [2.09, 8.89, 28.23], [0.01, 10.33, 28.23], [0.01, 8.89, 26.29], [2.09, 10.33, 26.29], [2.09, 11.77, 35.97], [0.01, 13.21, 35.97], [0.01, 11.77, 34.04], [2.09, 13.21, 34.04], [2.09, 11.77, 32.1], [0.01, 13.21, 32.1], [0.01, 11.77, 30.16], [2.09, 13.21, 30.16], [2.09, 11.77, 28.23], [0.01, 13.21, 28.23], [0.01, 11.77, 26.29], [2.09, 13.21, 26.29]], "relaxed_positions_A": [[2.08, 3.6, 7.23], [4.15, 2.41, 8.78], [2.08, 1.2, 10.24], [4.15, 2.4, 13.56], [2.08, 1.2, 15.07], [0.0, 0.0, 16.59], [2.08, 1.19, 19.77], [4.16, 0.02, 21.19], [0.02, 2.4, 22.81], [0.01, 7.2, 7.23], [2.08, 6.01, 8.78], [0.01, 4.8, 10.24], [2.08, 6.0, 13.56], [4.15, 4.8, 15.07], [2.08, 3.6, 16.59], [0.01, 4.79, 19.76], [2.08, 3.6, 21.14], [2.09, 6.0, 22.78], [2.08, 10.8, 7.23], [4.15, 9.61, 8.78], [2.08, 8.4, 10.24], [4.15, 9.59, 13.56], [2.08, 8.4, 15.07], [0.0, 7.2, 16.59], [2.09, 8.42, 19.77], [0.01, 7.2, 21.13], [0.03, 9.57, 22.83], [0.01, 0.0, 7.23], [2.08, 13.21, 8.78], [0.01, 11.99, 10.24], [2.08, 13.19, 13.56], [4.15, 11.99, 15.07], [2.08, 10.79, 16.59], [0.01, 11.99, 19.82], [2.09, 10.8, 21.21], [2.09, 13.21, 22.84], [2.09, 0.26, 36.09], [0.02, 1.7, 36.09], [0.02, 0.26, 34.15], [2.09, 1.7, 34.15], [2.09, 0.26, 32.22], [0.02, 1.7, 32.22], [0.01, 0.26, 30.25], [2.09, 1.7, 30.26], [2.09, 0.26, 28.25], [0.01, 1.69, 28.29], [0.01, 0.26, 26.32], [2.09, 1.7, 26.39], [2.09, 3.13, 36.09], [0.02, 4.57, 36.09], [0.02, 3.13, 34.15], [2.09, 4.57, 34.15], [2.09, 3.13, 32.22], [0.02, 4.57, 32.22], [0.01, 3.14, 30.25], [2.09, 4.57, 30.25], [2.09, 3.14, 28.25], [0.01, 4.58, 28.28], [0.01, 3.13, 26.33], [2.09, 4.57, 26.38], [2.09, 6.01, 36.09], [0.02, 7.45, 36.09], [0.02, 6.01, 34.15], [2.09, 7.45, 34.15], [2.09, 6.01, 32.22], [0.02, 7.45, 32.22], [0.01, 6.01, 30.25], [2.09, 7.45, 30.25], [2.09, 6.01, 28.25], [0.01, 7.45, 28.28], [0.01, 6.01, 26.31], [2.09, 7.46, 26.38], [2.09, 8.89, 36.09], [0.02, 10.33, 36.09], [0.02, 8.89, 34.15], [2.09, 10.33, 34.15], [2.09, 8.89, 32.22], [0.02, 10.33, 32.22], [0.01, 8.89, 30.25], [2.09, 10.33, 30.26], [2.09, 8.89, 28.25], [0.01, 10.33, 28.29], [0.01, 8.9, 26.33], [2.09, 10.33, 26.39], [2.09, 11.77, 36.09], [0.02, 13.21, 36.09], [0.02, 11.77, 34.15], [2.09, 13.21, 34.15], [2.09, 11.77, 32.22], [0.02, 13.21, 32.22], [0.01, 11.77, 30.25], [2.09, 13.21, 30.25], [2.09, 11.77, 28.25], [0.01, 13.21, 28.28], [0.01, 11.76, 26.32], [2.09, 13.21, 26.38]], "largest_force_eV_per_A": 0.059}, "notes_on_the_results": {"warnings": ["Alone, the slab of Cs₂O has states deep in its gap, as a face that isn't fully reconstructed does. Its bare levels, the dipole and the work may therefore be far from a real surface's, and so may the line-up where the crystals hardly bond.", "The Fermi level has reached r²SCAN's own valence band, whose carriers hold it back, so the barriers are less sure. The edges are read just behind the relaxed atoms."]}, "run_times": ["structure search with the learned potential PET-MAD and D3 (96 atoms): 158 s on 16 vCPUs (AMD EPYC).", "r²SCAN+rVV10 potentials and edges of a bulk crystal in our DFT code (3 atoms): 3 s on 16 vCPUs (AMD EPYC).", "HSE06 band edges of a bulk crystal in our DFT code (3 atoms): 13 s on 16 vCPUs (Intel Xeon).", "r²SCAN+rVV10 relaxation of a slab in our DFT code, 2 runs (60 to 96 atoms): 162 to 1,809 s each on 16 vCPUs (AMD EPYC).", "r²SCAN+rVV10 single point of a slab in our DFT code, 2 runs (60 to 96 atoms): 53 to 600 s each on 16 vCPUs (AMD EPYC).", "r²SCAN+rVV10 relaxation of a slab in our DFT code (36 atoms): 72 s on 16 vCPUs (AMD EPYC).", "r²SCAN+rVV10 single point of a slab in our DFT code (36 atoms): 90 s on 16 vCPUs (AMD EPYC)."]}